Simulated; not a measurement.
{"property": "nucleation of a metal on a surface: a small cluster, flat against heaped", "metal": "In", "atoms": 2, "substrate": "bare rutile TiO₂(110)", "series": ["In clusters on bare rutile TiO₂(110), by the number of atoms", "Clusters of 2 atoms on bare rutile TiO₂(110), by the metal", "Clusters of 2 In atoms, by the substrate"], "slab": "The slab was cut from the bulk crystal, with 3 trilayers, of which the lowest is held. Its back has split water, which stands in for the crystal below. Its cell has 126 atoms. Binding on this face swings with the number of layers. The slab's highest filled level lies in its lower half, about 0.3 eV inside the upper half's gap.", "method": "Plane-wave PAW DFT, with a dipole correction, a 2×2 k-mesh and 0.03 eV of Gaussian smearing, from which the energies are extrapolated to none. r²SCAN+rVV10 (cutoff 570 eV) chose the structures. PBEsol (510 eV) and rev-vdW-DF2 (510 eV) relaxed those again wherever they give a value, with no wider search. All are on r²SCAN+rVV10's lattice. HSE06+D3(BJ) (510 eV) gives single points on r²SCAN+rVV10's structures. In the DFT code each final energy had a search for lower electronic states with collinear spins, which doesn't try every magnetic order. There is no spin–orbit, zero-point or thermal term, and no vibrations were calculated. The free atom is in each method's lowest state, which needn't be the real atom's.", "search": "The learned potentials PET-MAD-S v1.6.0 and PET-OMat-S v1.0.0 (with D3) and a third one relaxed 350 random, grown and altered starts, and any that split or came within 4.3 Å of its periodic image was dropped. r²SCAN+rVV10 at 450 eV on a 1×1 k-mesh shifted off Γ began to relax 12 of their low structures, and went on with 7, of which 4 had the full settings. A potential also chose some of the relaxations' steps, but every structure here ends on DFT's own forces (at most 0.06 eV/Å, or 0.08 in the other relaxed methods).", "definitions": "A cluster is heaped if an atom sits on top of others, or stands over 1.2 Å above one and clearly further from the slab, so an upright one counts. Any other is called flat, and can be tilted, puckered or even three-dimensional. Either may be a saddle. One under which a bond of the slab has parted counts apart, as reacted. Reactions, alloying and defects weren't searched for. But for their difference, the energies are of the lower of flat and heaped, and a positive binding is a gain.", "known_errors": "This method missed our own marks against measurements. In r²SCAN+rVV10, dimers' binding on metals had a median error of 47% (0.09 eV; always guessing the measured median gives 34%), too strong in 6 of 14, with the right sign in 10 of 11 changes over 0.1 eV. Lone atoms' binding, nearly all on metals, had a median error of 26% (0.53 eV; always guessing the measured median gives 15%), too strong in 21 of 26, with the right sign in 48 of 62 changes over 0.1 eV. Whether the flat cluster of six is the lower gave the observed wetting in 50 of 59 pairs, and wrongly said 'wets' in 9 and 'does not wet' in 0, while guessing that metals alone are wetted gets 50. No nitride, silica or passivated face was among these. A search of twice the effort from another seed, on 25 random pairs of this sort, ended over 0.1 eV lower for 8 of 129 structures and as much higher for 1 (by at most 1.2 eV, or 11% of that one's binding against free atoms). It found 6 forms that the first hadn't, and missed 3. With a denser mesh (and a metal one layer thicker) or a wider sheet, the binding per atom of 12 clusters of four against free atoms moved by at most 0.09 eV (2%). Heaped less flat moved by at most 0.11 eV (10% of its mean size), but for one case whose new search missed the lowest heap, by 2.0 eV.", "doubts": ["Some of these results are doubtful; see the notes after them."], "energies_eV": {"binding per atom, against lone adatoms": {"r²SCAN+rVV10": -0.18, "PBEsol": -0.19, "HSE06+D3(BJ)": -0.04}, "binding of the last atom, against a lone adatom": {"r²SCAN+rVV10": -0.35, "PBEsol": -0.39, "HSE06+D3(BJ)": -0.09}, "binding per atom, against free atoms": {"r²SCAN+rVV10": 2.54, "PBEsol": 2.49, "HSE06+D3(BJ)": 2.34}}, "agreement_on_the_sign": {"binding per atom, against lone adatoms": "too close to tell, as a value is within 0.04 eV of zero"}, "changes_of_form": ["In rev-vdW-DF2 the flat cluster fell apart."], "forms_not_found": {"heaped": "Of the heaped structures that r²SCAN+rVV10 followed, 4 fell apart."}, "structures_in_r²SCAN+rVV10": {"surface_cell_ang": [[10.97, 0.0], [3.31, 10.46]], "flat": {"shape": "a line", "raised_atoms": 0, "distances_between_neighbours_ang": [3.86], "each_atom's_nearest_in_the_slab_ang": ["O 2.31, O 2.39, O 2.57", "O 2.31, O 2.39, O 2.57"], "heights_over_the_clean_slab's_highest_atom_but_H_ang": [1.44, 1.44], "largest_move_of_a_slab_atom_but_H_ang": 0.26, "bader_charge_e": 1.55, "atoms'_Hirshfeld_moments_muB": [0.0, 0.0], "moment_of_the_cell_muB": 1.5, "work_function_eV": 4.25, "binding_within_the_cluster_lifted_off_and_frozen_eV": 0.98, "binding_of_that_frozen_cluster_to_the_slab_eV": 4.1, "distance_to_its_periodic_image_ang": 7.1, "atoms_from_its_middle_ang": ["In 1.93 -0.12 0.00", "In -1.93 0.12 0.00"], "nearest_slab_atoms_ang": ["O -2.33 -1.65 -1.42", "O 2.33 1.65 -1.42", "O 0.00 0.00 -1.41", "O 2.39 -0.79 -2.43", "O -2.39 0.78 -2.44", "Ti 1.11 1.00 -2.71", "Ti -1.11 -1.00 -2.72"]}}, "states_in_HSE06+D3(BJ)": {"flat": {"moment_of_the_cell_muB": 1.5, "work_function_eV": 3.84}, "clean slab": {"band_edges_from_the_vacuum_on_a_2x2_mesh_through_Gamma_eV": [-8.27, -4.88]}}, "lone_adatom": {"binding_against_the_free_atom_eV": {"r²SCAN+rVV10": 2.72, "PBEsol": 2.68, "rev-vdW-DF2": 2.68, "HSE06+D3(BJ)": 2.39}, "in_r²SCAN+rVV10": {"each_atom's_nearest_in_the_slab_ang": ["O 2.29, O 2.29"], "heights_over_the_clean_slab's_highest_atom_but_H_ang": [1.82], "largest_move_of_a_slab_atom_but_H_ang": 0.25, "bader_charge_e": 0.8, "atoms'_Hirshfeld_moments_muB": [0.0], "moment_of_the_cell_muB": 0.0, "work_function_eV": 4.33}}, "free_atom's_unpaired_electrons": {"r²SCAN+rVV10": 1.0, "PBEsol": 1.0, "rev-vdW-DF2": 1.0, "HSE06+D3(BJ)": 1.0}, "clean_slab_in_r²SCAN+rVV10": {"band_edges_from_the_vacuum_on_a_2x2_mesh_through_Gamma_eV": [-7.53, -5.3]}, "notes_on_the_results": {"doubts": ["The program questioned the state or energy of the lone adatom in HSE06+D3(BJ) (excitonic_instability), the flat cluster in PBEsol (unconfirmed_state) and the flat cluster in HSE06+D3(BJ) (excitonic_instability)."]}, "run_times": ["relaxations with a learned potential, and not DFT, 5 runs (127 to 128 atoms): 1 to 22 s each on one shared H100.", "search for a cluster's structures on the learned potential PET-MAD-S v1.6.0, 2 runs (127 to 128 atoms): 577 to 951 s each on 8 vCPUs (AMD EPYC).", "search for a cluster's structures on the learned potential PET-OMat-S v1.0.0, 2 runs (127 to 128 atoms): 410 to 783 s each on 8 vCPUs (AMD EPYC).", "r²SCAN+rVV10 points of a first look at a cluster, in the DFT code, 8 runs (127 to 128 atoms): 12 to 30 s each on one H100.", "r²SCAN+rVV10 points of a first look at a cluster (first steps chosen on PET-MAD-S v1.6.0, corrected to them), in the DFT code, 7 runs (127 to 128 atoms): 22 to 28 s each on one H100.", "r²SCAN+rVV10 points of a first look at a cluster (first steps chosen on PET-OMat-S v1.0.0, corrected to them), in the DFT code, 5 runs (127 to 128 atoms): 21 to 26 s each on one H100.", "r²SCAN+rVV10 points that relax a cluster (first steps chosen on PET-OMat-S v1.0.0, corrected to them), in the DFT code, 4 runs (127 to 128 atoms): 16 to 98 s each on one H100.", "r²SCAN+rVV10 points that relax a cluster, in the DFT code, 2 runs (128 atoms): 54 to 67 s each on one H100.", "r²SCAN+rVV10 points that relax a cluster (first steps chosen on PET-MAD-S v1.6.0, corrected to them), in the DFT code, 5 runs (127 to 128 atoms): 17 to 39 s each on one H100.", "r²SCAN+rVV10 points that relax a cluster, with the search for lower states, in the DFT code (128 atoms): 42 s on one H100.", "r²SCAN+rVV10 points that relax a cluster, with the search for lower states (first steps chosen on PET-OMat-S v1.0.0, corrected to them), in the DFT code (128 atoms): 57 s on one H100.", "r²SCAN+rVV10 points that relax a cluster, with the search for lower states (first steps chosen on PET-MAD-S v1.6.0, corrected to them), in the DFT code, 4 runs (127 to 128 atoms): 54 to 250 s each on one H100.", "PBEsol points that relax a cluster, with the search for lower states, in the DFT code (128 atoms): 50 s on one H100.", "rev-vdW-DF2 points that relax a cluster, with the search for lower states, in the DFT code (128 atoms): 63 s on one H100.", "HSE06+D3(BJ) single point of a cluster on its slab, with the search for lower states, in the DFT code, 2 runs (127 to 128 atoms): 118 to 345 s each on one H100.", "r²SCAN+rVV10 single points of a cluster lifted off its slab, with the search for lower states, in the DFT code (2 atoms): 13 s on one H100.", "r²SCAN+rVV10 relaxation of a clean slab (126 atoms): 274 s on 16 vCPUs (AMD EPYC).", "test of whether clusters break a slab's bonds, on the learned potential PET-MAD-S v1.6.0 (130 atoms): 365 s on 4 vCPUs (AMD EPYC).", "test of whether clusters break a slab's bonds, on the learned potential PET-OMat-S v1.0.0 (130 atoms): 314 s on 4 vCPUs (AMD EPYC).", "drawing of a cluster's random starts, 14 runs (127 to 132 atoms): 2 to 4 s each on 4 vCPUs (AMD EPYC, Intel Xeon).", "PBEsol relaxation of a clean slab, 2 runs (126 atoms): 44 to 120 s each on 16 vCPUs (AMD EPYC).", "PBEsol points that relax a cluster, with the search for lower states (first steps chosen on PET-MAD-S v1.6.0, corrected to them), in the DFT code (127 atoms): 33 s on one H100.", "rev-vdW-DF2 relaxation of a clean slab, 2 runs (126 atoms): 45 to 141 s each on 16 vCPUs (AMD EPYC).", "rev-vdW-DF2 points that relax a cluster, with the search for lower states (first steps chosen on PET-MAD-S v1.6.0, corrected to them), in the DFT code (127 atoms): 40 s on one H100.", "r²SCAN+rVV10 single point of a clean slab, with the search for lower states, in the DFT code (126 atoms): 204 s on 16 vCPUs (AMD EPYC).", "r²SCAN+rVV10 states of a free atom in the DFT code (1 atoms): 224 s on 8 vCPUs (AMD EPYC).", "r²SCAN+rVV10 single point of a clean slab, for its band edges, in the DFT code (126 atoms): 11 s on one H200.", "PBEsol single point of a clean slab, with the search for lower states, in the DFT code (126 atoms): 107 s on 16 vCPUs (AMD EPYC).", "PBEsol states of a free atom in the DFT code (1 atoms): 118 s on 8 vCPUs (AMD EPYC).", "rev-vdW-DF2 single point of a clean slab, with the search for lower states, in the DFT code (126 atoms): 108 s on 16 vCPUs (AMD EPYC).", "rev-vdW-DF2 states of a free atom in the DFT code (1 atoms): 142 s on 8 vCPUs (AMD EPYC).", "HSE06+D3(BJ) single point of a clean slab, with the search for lower states, in the DFT code (126 atoms): 60 s on one H200.", "HSE06+D3(BJ) states of a free atom in the DFT code (1 atoms): 234 s on 8 vCPUs (AMD EPYC).", "HSE06+D3(BJ) single point of a clean slab, for its band edges, in the DFT code (126 atoms): 9 s on one H200."]}